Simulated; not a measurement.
{"formula": "Mn2Ga2Si", "space_group": "P-3m1", "property": "orbital make-up of the electronic states", "method": {"name": "r²SCAN, with Löwdin's projections of the states", "program": "our DFT code", "known_error": "In our tests on 61 crystals, our DFT code and VASP agreed within 0.05 eV on a centre and 1 point on a share nine times in ten, but another choice of orbitals often changes a share by 10 to 60% of itself, and typically moves a centre by 0.1 eV, or by 0.3 for an early metal's d and 0.7 for a metal's p."}, "notes": ["Our DFT code projects the states on free atoms' orbitals, made orthogonal by Löwdin's method, and our own script averages over energy, so counts and shares are approximate.", "A shell's centre is the mean energy of the middle 80% of its filled states, over all its element's atoms, and its marks are the means around their 10% and 90% points. Its count includes its share of the bonds, so a formally empty shell has one too.", "Energies are from the Fermi level, and states are counted down to −12 eV, or −17 for Ga 4s, Ga 4p and Si 3p. A shell may have gaps between its marks, so its centre is a mean and needn't be a level. Weight in a distant band can pull a mark far out, and the centre too.", "Densities of states are of both spins, and are converged to about 5%, except beside narrow peaks and in dips. Those at the Fermi level are averaged over about 0.1 eV, so beside a steep edge they take in its tail.", "The rest of the states lies in shells that aren't named, such as most elements' outer s, or in no orbital, as between the atoms. Most metals' empty p shells aren't projected on, so their neighbours' counts and shares take in part of that weight.", "The remaining notes are on the crystal's structure and ground state.", "r²SCAN can give a metal moments that are too large, or that the real one lacks, and can choose the wrong order."], "caution": "The crystal's structure or ground state is in some doubt; see the notes after the results.", "structure": {"cell": {"a": 4.054, "c": 5.07}, "sites": [["Mn", "2d", "1/3", "2/3", 0.1148], ["Ga", "2d", "1/3", "2/3", 0.6197], ["Si", "1a", 0, 0, 0]], "relaxed_in": "r²SCAN", "starting_structure": "a guess, made by putting other elements into a known structure and scaling its cell"}, "values": {"filled_shells": {"Mn 3d": {"electrons_per_atom": 5.9, "centre_eV": -2.14, "lower_mark_eV": -4.6, "upper_mark_eV": -0.5}, "Ga 4s": {"electrons_per_atom": 1.1, "centre_eV": -6.97, "lower_mark_eV": -10.0, "upper_mark_eV": -3.0}, "Ga 4p": {"electrons_per_atom": 2.3, "centre_eV": -3.79, "lower_mark_eV": -8.8, "upper_mark_eV": -0.8}, "Si 3p": {"electrons_per_atom": 2.8, "centre_eV": -3.96, "lower_mark_eV": -7.3, "upper_mark_eV": -1.4}}, "states_at_the_fermi_level_per_eV_per_atom": 0.42, "mean_states_per_eV_per_atom_in_ranges_from_the_fermi_level": {"−1.5 to 0 eV": 0.72, "−0.3 to 0 eV": 0.64, "0 to 0.3 eV": 0.36, "0 to 1.5 eV": 0.44}, "shares_at_the_fermi_level_percent": {"Mn 3d": 64, "Ga 4p": 20, "Si 3p": 7, "Ga 4s": 3, "the rest": 6}, "states_at_the_fermi_level_per_eV_per_atom_of_its_element": {"Mn 3d": 0.66, "Ga 4s": 0.028, "Ga 4p": 0.21, "Si 3p": 0.15}}, "ground_state": {"method": "r²SCAN", "program": "our DFT code", "energy_above_hull_meV_per_atom": 112, "magnetic_order": "ferromagnetic", "kind_of_order_is_decided_in_this_method": false}, "notes_on_the_results": {"notes": ["Within 1.5 eV of the Fermi level the density of states, per eV and atom and averaged over about 0.1 eV, is highest (1.34) at the lower end of that range. Within 1.5 eV of the Fermi level it is lowest (0.26) at +0.50 eV.", "The remaining notes are on the crystal's structure and ground state.", "The magnetic order is undecided, since the lowest states are too close to rank with confidence."]}, "run_times": {"this_property": ["Our DFT code, r²SCAN single point with density of states (5 atoms, 700 k-points, 4,693-point k-mesh for the density of states, spin-polarised): 17 s on 16 vCPUs (AMD EPYC)."]}}